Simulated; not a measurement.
{"material": "P4₂/mmc PtS(110) on Pnma Mg₂SiO₄(100)", "family": "junctions of semiconductors and insulators", "design": {"substrate": "Mg2SiO4", "film": "PtS", "fit": 1}, "method": "One abrupt interface between two stoichiometric slabs in vacuum, at 0 K, with the film strained to the substrate. Indices are on the axes of each space group's standard setting. Each crystal was relaxed beforehand in r²SCAN+rVV10 in VASP. The learned potential PET-MAD ranked its faces and endings, and with D3 chose the arrangement, and but for magnetic metals and some other magnets set the film's thinning and inner displacements and each slab's far face, which DFT holds as they are. r²SCAN+rVV10 in our DFT code (PAW, 480 eV, dipole correction) relaxed up to 6 Å on each side of the interface, and the same atoms of each slab alone, for up to three pairs of endings. The values are those of the pair with the highest work of separation less the cost of its two cuts, which is the potential's less what the bare slabs gain in DFT. Band edges are those of the unstrained bulk crystals in HSE06, plus any spin–orbit shift from r²SCAN in VASP, lined up by the atoms' potentials in each slab's middle, and followed to the interface along any field there.", "check_against_measurements": {"summary": "The valence offsets were compared with published measurements on 103 pairs, whatever face was measured, and the conduction offsets on 40, many of them derived from measured gaps. They were 0.91 and 0.93 eV off (root mean square). Half of the valence offsets were within 0.38 eV, but 19 missed by over 1 eV, and the worst by 3.9 eV. Sorted afterwards, those with a face that is said to be made neutral by a partly filled plane, or with a warning of a field, did no better than predicting no change, and those with a gap of over 6 eV were about 1.2 eV off. The work and the dipole are unchecked. About a fifth of the library was added after this comparison: most of its magnets, ordered alloys and semimetals, every crystal of over 24 atoms, and those with Pr, Nd or a noble gas.", "properties": {"valence offset": {"bar": "missed, with a mean error in a change of 0.92 eV, against a bar of 0.35 and 1.76 for predicting no change", "least_change_taken_as_resolved": "0.95 eV"}, "conduction offset": {"bar": "missed, with a mean error in a change of 0.70 eV, against a bar of 0.35 and 1.42 for predicting no change", "least_change_taken_as_resolved": "0.95 eV"}}}, "warnings": ["Only those faces of Mg₂SiO₄ that have small cells were tried, so it may have one of lower energy.", "Nothing tests how far the two crystals would react in time, or whether this interface could be grown. Other faces, endings or oxygen contents can give very different values."], "caution": "Some of these results are doubtful; see the notes after them.", "substrate": {"formula": "Mg2SiO4", "space_group": "Pnma", "lattice_lengths_A": [10.116, 5.941, 4.739], "face": "(100)", "cells_in_the_ending": 1, "outer_planes_before_relaxing": "Mg, O₂ at 0.6 Å, SiO at 1.3 Å, O at 1.7 Å", "on_the_relaxed_bare_face": "each element's outermost atom lies at a depth of 0.0 Å for Mg, 0.2 Å for O and 0.9 Å for Si", "hse06_gap_eV": 6.78, "r2scan_rvv10_gap_without_spin_orbit_coupling_eV": 5.67, "spin_orbit_coupling_included": false, "bare_ionisation_energy_eV": 6.57, "bare_electron_affinity_eV": -0.21}, "film": {"formula": "PtS", "space_group": "P4_2/mmc", "lattice_lengths_A": [3.476, 3.476, 6.121], "face": "(110)", "cells_in_the_ending": 1, "outer_planes_before_relaxing": "Pt, S₂ at 1.2 Å, Pt₂ at 2.5 Å (the cut goes through a plane of Pt₂, and leaves it partly filled, with Pt)", "on_the_relaxed_bare_face": "each element's outermost atom lies at a depth of 0.0 Å for Pt and 0.1 Å for S", "note": "The lattice lengths are the unstrained crystal's, and the bare levels the strained film's.", "hse06_gap_eV": 1.57, "r2scan_rvv10_gap_without_spin_orbit_coupling_eV": 0.8, "spin_orbit_coupling_included": true, "bare_ionisation_energy_eV": 6.2, "bare_electron_affinity_eV": 4.64}, "fit": "1 cell of PtS(110) on 1 of Mg₂SiO₄(100), with [1-10] along [001], in 28.2 Å² and 92 atoms; the film is strained by −2.9% and −3.6% in the plane and +5.7% along its normal", "values": {"valence_offset_eV": 3.42, "conduction_offset_eV": -1.8, "work_of_separation_J_per_m2": 1.53, "shortest_distance_across_A": 2.22, "interface_dipole_eV": 3.05, "alignment": "straddling (type I), with the lower conduction edge in PtS and the higher valence edge in PtS"}, "standard_errors": {}, "definitions": {"valence_offset_eV": "The film's valence edge less the substrate's.", "conduction_offset_eV": "The film's conduction edge less the substrate's.", "work_of_separation_J_per_m2": "The energy to part the interface into two relaxed slabs, with the film still strained.", "shortest_distance_across_A": "The shortest distance between an atom of the substrate and one of the film.", "interface_dipole_eV": "How far joining raises the film's levels against the substrate's, from where a common vacuum level puts them."}, "search": ["the learned potential PET-MAD, with D3's dispersion, relaxed 32 placings, and has a work of separation of 1.53 J/m² for this one", "Mg₂SiO₄ ends, before relaxing and in one cell of its face, in Mg, O₂ at 0.6 Å, SiO at 1.3 Å, O at 1.7 Å", "PtS ends, before relaxing and in one cell of its face, in Pt, S₂ at 1.2 Å, Pt₂ at 2.5 Å (the cut goes through a plane of Pt₂, and leaves it partly filled, with Pt)"], "other_endings": [], "bonding": "shortest distance across 2.22 Å (Pt–O, the film's atom first); contacts within 1.17 times their covalent radii and 0.7 Å of both atoms' shortest: Pt–O 7.1 per nm² at 2.22 Å, S–Mg 7.1 per nm² at 2.66–2.67 Å, Pt–Si 3.6 per nm² at 2.80 Å", "structure": {"cell_A": [[4.739, 0.0, 0.0], [0.0, 5.941, 0.0], [0.0, 0.0, 56.0]], "symbols": "Mg O O Si O O Mg Mg O O Si O O Mg Mg O O Si O O Mg Mg O O Si O O Mg Mg O O Si O O Mg Mg O O Si O O Mg Mg O O Si O O Mg Mg O O Si O O Mg Pt S S Pt Pt S S Pt Pt S S Pt Pt S S Pt Pt S S Pt Pt S S Pt Pt S S Pt Pt S S Pt Pt S S Pt", "substrate_atoms": 56, "positions_from_the_learned_potential_A": [[2.18, 4.46, 6.94], [1.32, 0.15, 7.16], [1.33, 2.82, 7.16], [1.98, 1.49, 7.83], [3.56, 1.49, 7.99], [3.47, 4.46, 8.34], [4.7, 2.93, 8.82], [4.7, 0.05, 8.82], [1.27, 1.49, 9.35], [1.12, 4.46, 9.74], [2.72, 4.46, 9.84], [3.43, 5.75, 10.53], [3.43, 3.16, 10.52], [2.39, 1.49, 11.07], [0.05, 4.46, 11.64], [1.06, 0.19, 12.25], [1.06, 2.78, 12.25], [0.35, 1.49, 12.95], [3.47, 1.49, 12.97], [3.69, 4.46, 13.35], [2.37, 2.97, 13.9], [2.37, 0.0, 13.9], [1.05, 1.49, 14.45], [1.27, 4.46, 14.83], [4.39, 4.46, 14.85], [3.68, 5.75, 15.55], [3.68, 3.16, 15.55], [4.7, 1.49, 16.16], [2.33, 4.46, 16.7], [1.31, 0.19, 17.3], [1.31, 2.78, 17.3], [2.02, 1.49, 18.01], [3.64, 1.49, 18.03], [3.42, 4.46, 18.41], [0.0, 2.97, 18.96], [0.0, 0.0, 18.96], [1.32, 1.49, 19.51], [1.1, 4.46, 19.88], [2.72, 4.46, 19.91], [3.43, 5.75, 20.61], [3.43, 3.16, 20.61], [2.41, 1.49, 21.22], [0.05, 4.46, 21.77], [1.06, 0.2, 22.35], [1.06, 2.77, 22.35], [0.35, 1.49, 23.07], [3.48, 1.49, 23.12], [3.65, 4.46, 23.47], [2.37, 2.98, 24.01], [2.37, 5.93, 24.01], [1.07, 1.49, 24.57], [1.25, 4.46, 24.71], [4.43, 4.46, 24.93], [3.78, 5.78, 25.69], [3.78, 3.13, 25.69], [0.06, 1.49, 26.33], [2.89, 0.96, 49.06], [1.02, 5.69, 48.91], [1.5, 2.7, 48.91], [0.19, 1.4, 47.48], [2.39, 4.32, 47.58], [3.57, 5.89, 46.23], [3.69, 2.95, 46.25], [2.43, 1.49, 44.98], [0.06, 4.46, 44.93], [1.26, 0.01, 43.66], [1.26, 2.98, 43.66], [0.08, 1.5, 42.36], [2.45, 4.47, 42.36], [3.63, 0.01, 41.06], [3.63, 2.98, 41.06], [2.45, 1.5, 39.76], [0.08, 4.47, 39.76], [1.26, 0.01, 38.46], [1.26, 2.98, 38.46], [0.08, 1.5, 37.16], [2.45, 4.47, 37.16], [3.63, 0.01, 35.86], [3.63, 2.98, 35.87], [2.45, 1.5, 34.57], [0.08, 4.47, 34.57], [1.26, 0.01, 33.27], [1.26, 2.98, 33.27], [0.07, 1.5, 31.98], [2.44, 4.47, 31.96], [3.64, 0.01, 30.68], [3.64, 2.98, 30.68], [2.46, 1.49, 29.37], [0.1, 4.46, 29.39], [1.32, 5.94, 28.09], [1.31, 2.99, 28.09], [2.68, 4.46, 27.12]], "relaxed_positions_A": [[2.18, 4.46, 6.94], [1.32, 0.15, 7.16], [1.33, 2.82, 7.16], [1.98, 1.49, 7.83], [3.56, 1.49, 7.99], [3.47, 4.46, 8.34], [4.7, 2.93, 8.82], [4.7, 0.05, 8.82], [1.27, 1.49, 9.35], [1.12, 4.46, 9.74], [2.72, 4.46, 9.84], [3.43, 5.75, 10.53], [3.43, 3.16, 10.52], [2.39, 1.49, 11.07], [0.05, 4.46, 11.64], [1.06, 0.19, 12.25], [1.06, 2.78, 12.25], [0.35, 1.49, 12.95], [3.47, 1.49, 12.97], [3.69, 4.46, 13.35], [2.37, 2.97, 13.9], [2.37, 0.0, 13.9], [1.05, 1.49, 14.45], [1.27, 4.46, 14.83], [4.39, 4.46, 14.85], [3.68, 5.75, 15.55], [3.68, 3.16, 15.55], [4.7, 1.49, 16.16], [2.33, 4.46, 16.7], [1.31, 0.19, 17.3], [1.31, 2.78, 17.3], [2.02, 1.49, 18.01], [3.64, 1.49, 18.03], [3.42, 4.46, 18.41], [0.0, 2.97, 18.96], [0.0, 0.0, 18.96], [1.32, 1.49, 19.51], [1.1, 4.46, 19.88], [2.72, 4.46, 19.91], [3.43, 5.75, 20.61], [3.43, 3.16, 20.61], [2.41, 1.49, 21.22], [0.04, 4.46, 21.77], [1.06, 0.2, 22.35], [1.06, 2.77, 22.35], [0.35, 1.49, 23.07], [3.48, 1.49, 23.12], [3.65, 4.46, 23.49], [2.36, 2.98, 24.01], [2.36, 5.93, 24.01], [1.07, 1.49, 24.58], [1.25, 4.46, 24.72], [4.42, 4.46, 24.95], [3.77, 5.77, 25.72], [3.77, 3.14, 25.72], [0.04, 1.49, 26.31], [2.91, 0.95, 49.1], [1.04, 5.68, 48.95], [1.52, 2.7, 48.95], [0.21, 1.4, 47.52], [2.41, 4.32, 47.63], [3.59, 5.89, 46.28], [3.71, 2.95, 46.29], [2.45, 1.49, 45.02], [0.08, 4.45, 44.97], [1.28, 0.01, 43.7], [1.28, 2.98, 43.71], [0.1, 1.49, 42.4], [2.47, 4.46, 42.41], [3.65, 0.01, 41.1], [3.65, 2.98, 41.11], [2.47, 1.49, 39.81], [0.1, 4.46, 39.81], [1.28, 0.01, 38.51], [1.28, 2.98, 38.51], [0.1, 1.49, 37.21], [2.47, 4.46, 37.21], [3.65, 0.01, 35.91], [3.65, 2.98, 35.91], [2.47, 1.49, 34.61], [0.1, 4.46, 34.61], [1.28, 0.01, 33.31], [1.28, 2.98, 33.31], [0.1, 1.49, 32.01], [2.47, 4.46, 32.02], [3.65, 0.0, 30.72], [3.65, 2.98, 30.72], [2.43, 1.49, 29.43], [0.11, 4.46, 29.44], [1.31, 5.93, 28.12], [1.31, 2.98, 28.12], [2.66, 4.46, 27.12]], "largest_force_eV_per_A": 0.047}, "notes_on_the_results": {"warnings": ["PtS's bare levels, and so the dipole, are those of its partly filled plane, and may be far from a real surface's. So may the line-up, where the crystals hardly bond.", "Alone, the slab of PtS has rearranged, moving an atom of Pt by 1.3 Å. Its bare levels are that slab's, and the work is measured against it."]}, "run_times": ["structure search with the learned potential PET-MAD and D3 (92 atoms): 256 s on 16 vCPUs (AMD EPYC).", "r²SCAN+rVV10 potentials and edges of a bulk crystal in our DFT code, 2 runs (4 to 28 atoms): 7 to 8 s each on 16 vCPUs (Intel Xeon).", "HSE06 band edges of a bulk crystal in our DFT code, 2 runs (4 to 28 atoms): 8 to 14 s each on 16 vCPUs (Intel Xeon).", "r²SCAN+rVV10 relaxation of a slab in our DFT code, 3 runs (36 to 92 atoms): 72 to 572 s each on 16 vCPUs (Intel Xeon).", "r²SCAN+rVV10 single point of a slab in our DFT code, 3 runs (36 to 92 atoms): 41 to 202 s each on 16 vCPUs (Intel Xeon)."]}